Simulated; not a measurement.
{"title": "Ordered monolayers of R–SH (R = octadecyl) on bare NiAl(110)", "method": "Plane-wave PAW DFT in VASP 6.6.1, at 0 K with no vibrations. rev-vdW-DF2 relaxed the structures, and r²SCAN+rVV10, optB88-vdW and BEEF-vdW are single points on those. The three vdW-DFs use VASP's recommended PAW datasets at 500 eV, and r²SCAN+rVV10 harder ones at 600 eV. The single points have real-space projectors, a dipole correction and on a metal a finer mesh of k-points than the relaxations. Smearing is Gaussian, of 0.15 eV on a metal and otherwise 0.03, and energies are extrapolated to none. At each density, rigid molecules with extended chains were packed from random starts, the learned potential PET-MAD-S with D3 relaxed and varied the best of those, and DFT relaxed the lowest few. The free molecule is the lowest of up to four conformers, with its chain extended.", "known_errors": "This kind of calculation missed our marks against measured monolayers, each of which was compared at its measured density, or else at the one with the lowest energy per molecule. For 33 layers the change of work function was off by 0.5 to 0.6 eV (69 to 87%, by the functional), mostly too negative, which is about as poor as guessing one value. Only 8 of those were measured from a clean face, and there rev-vdW-DF2 was off by 0.4 eV (56%). The tilts of 22 were off by 23° (109%), mostly too large. The thicknesses of 13 were off by 18%, and the densities of 18 by 19%, both mostly too small. The energies are unchecked. A second, harder search of 55 random layers found a packing over 0.1 eV lower for 3 of them, by up to 0.3 eV (16%). It moved their changes of work function, which depend strongly on the packing, by about 0.14 eV (12%) on average, and by up to 1.6 eV. Finer k-points moved 16 layers' energies by at most 0.02 eV (0.3% on average). The layer is a perfect crystal with at most three molecules in its cell, on a flat face. So small a cell can space the heads unevenly, which overstates a layer's crowding. A real layer has disordered chains, domains and pinholes, and may rebuild the face, as thiolates do on Cu, Ag and Au by binding adatoms. The search started from the stated form of the head, with acidic protons free to move, so another form may be lower. No barrier to forming the layer, or to its falling apart, was calculated. The energies leave out the entropy that a gas loses on binding, and any solvent, so they don't by themselves say which density forms. ", "face": {"name": "bare NiAl(110)", "made": "The slab was cut from the bulk crystal, with 4 atomic layers. The lowest 2 are held at the bulk's places. It keeps the lattice constants of r²SCAN+rVV10, and was relaxed again in each layer's own cell."}, "molecule": {"formula": "C₁₈H₃₈S", "smiles": "SCCCCCCCCCCCCCCCCCC", "R": "octadecyl"}, "equation": "R–SH → RS* + ½ H₂", "notation": "* marks what is on the face, and a negative energy is downhill from the clean face and the gas. A tilt is from the face's normal, and the thickness runs from the clean face's highest atom to each molecule's highest, both other than H, and is averaged over the cell's molecules. The change of work function is that of the vacuum level over the face, against that under the slab.", "layers": [{"molecules_per_nm²": 4.33, "area_per_molecule_Å²": 23.1, "molecules_in_the_cell": 1, "k_points": "9×9", "energy_of_the_equation_per_molecule_eV": {"rev-vdW-DF2": -2.61, "r²SCAN+rVV10": -2.69, "optB88-vdW": -3.14, "BEEF-vdW": -2.01}, "energy_per_area_in_rev-vdW-DF2_eV_per_nm²": -11.3, "change_of_work_function_eV": {"rev-vdW-DF2": -1.67, "r²SCAN+rVV10": -1.79, "optB88-vdW": -1.62, "BEEF-vdW": -1.57}, "work_function_of_the_clean_slab_eV": {"rev-vdW-DF2": 4.97, "r²SCAN+rVV10": 4.9, "optB88-vdW": 4.92, "BEEF-vdW": 4.93}, "tilt_of_each_tail_degrees": [40], "thickness_Å": 19.3, "gauche_bonds_within_the_cell's_tails": 0, "each_molecule's_bonds_to_the_face_Å": ["S–Ni 2.27, S–Ni 2.27, S–Al 2.65"], "packings_relaxed_with_the_potential": 66, "DFT's_other_packings_above_it_eV_per_molecule": [0.02, 0.07]}, {"molecules_per_nm²": 3.46, "area_per_molecule_Å²": 28.9, "molecules_in_the_cell": 2, "k_points": "4×8", "energy_of_the_equation_per_molecule_eV": {"rev-vdW-DF2": -2.62, "r²SCAN+rVV10": -2.74, "optB88-vdW": -3.19, "BEEF-vdW": -1.91}, "energy_per_area_in_rev-vdW-DF2_eV_per_nm²": -9.1, "change_of_work_function_eV": {"rev-vdW-DF2": -1.3, "r²SCAN+rVV10": -1.41, "optB88-vdW": -1.26, "BEEF-vdW": -1.22}, "work_function_of_the_clean_slab_eV": {"rev-vdW-DF2": 4.91, "r²SCAN+rVV10": 4.88, "optB88-vdW": 4.9, "BEEF-vdW": 4.91}, "tilt_of_each_tail_degrees": [54, 54], "thickness_Å": 15.6, "gauche_bonds_within_the_cell's_tails": 0, "each_molecule's_bonds_to_the_face_Å": ["S–Ni 2.26, S–Ni 2.29, S–Al 2.47", "S–Ni 2.29, S–Al 2.38"], "packings_relaxed_with_the_potential": 80, "DFT's_other_packings_above_it_eV_per_molecule": [0.05, 0.08]}], "between_the_densities": {"molecules_per_nm²_with_the_lowest_energy_per_molecule": {"rev-vdW-DF2": 3.46, "r²SCAN+rVV10": 3.46, "optB88-vdW": 3.46, "BEEF-vdW": 4.33}, "one_density_is_within_0.05_eV_of_the_lowest_in_every_method": false, "energy_of_each_added_molecule_eV": {"from 3.46 to 4.33 per nm²": {"rev-vdW-DF2": -2.5, "r²SCAN+rVV10": -2.5, "optB88-vdW": -3.0, "BEEF-vdW": -2.4}}, "note": "An added molecule's energy is a small difference between two layers, which magnifies their errors several times."}, "structure_of_one_layer": {"molecules_per_nm²": 4.33, "cell_Å": [[-2.857, 4.041, 0.0], [-2.857, -4.041, 0.0], [0.0, 0.0, 48.0]], "atoms_Å": ["Ni -2.86 2.02 1.00 held", "Al -4.29 0.00 1.00 held", "Ni 0.00 0.00 3.02 held", "Al -1.43 -2.02 3.02 held", "Ni -2.87 -1.97 5.05", "Al -1.43 0.04 5.06", "Ni -2.84 0.06 7.12", "Al -1.43 2.14 7.10", "Ni -2.86 -2.02 1.00 held", "Al -1.43 0.00 1.00 held", "Ni -2.86 0.00 3.02 held", "Al -1.43 2.02 3.02 held", "Ni -2.84 2.08 5.06", "Al -4.28 0.06 5.07", "Ni -0.02 0.06 7.12", "Al -1.43 -2.03 7.05", "S -1.42 0.19 8.90", "C -1.33 1.58 10.16", "C 0.00 1.54 10.89", "C 0.01 2.46 12.10", "C 1.37 2.52 12.80", "C 1.36 3.34 14.09", "C 2.74 3.47 14.74", "C 2.73 4.22 16.07", "C 4.12 4.38 16.68", "C 4.12 5.09 18.03", "C 5.51 5.25 18.63", "C 5.52 5.94 19.99", "C 6.92 6.11 20.58", "C 6.93 6.78 21.96", "C 8.33 6.94 22.55", "C 8.33 7.60 23.93", "C 9.72 7.76 24.53", "C 9.71 8.41 25.92", "C 11.11 8.58 26.51", "H -1.51 2.56 9.69", "H -2.18 1.37 10.84", "H 0.81 1.82 10.18", "H 0.22 0.50 11.21", "H -0.76 2.13 12.83", "H -0.28 3.49 11.79", "H 2.12 2.93 12.10", "H 1.71 1.49 13.03", "H 0.97 4.35 13.87", "H 0.66 2.88 14.81", "H 3.17 2.45 14.90", "H 3.43 3.97 14.04", "H 2.06 3.69 16.78", "H 2.28 5.22 15.92", "H 4.58 3.38 16.80", "H 4.77 4.93 15.98", "H 3.47 4.53 18.74", "H 3.65 6.09 17.92", "H 5.99 4.25 18.73", "H 6.15 5.82 17.93", "H 5.04 6.94 19.90", "H 4.89 5.37 20.70", "H 7.41 5.11 20.66", "H 7.55 6.69 19.88", "H 6.30 6.19 22.65", "H 6.44 7.77 21.88", "H 8.95 7.54 21.86", "H 8.82 5.95 22.62", "H 7.84 8.59 23.86", "H 7.70 7.00 24.62", "H 10.21 6.77 24.59", "H 10.35 8.37 23.85", "H 9.08 7.80 26.60", "H 9.21 9.39 25.85", "H 11.07 9.07 27.50", "H 11.75 9.19 25.85", "H 11.60 7.60 26.64"]}, "run_times": ["rev-vdW-DF2 relaxation of a molecule in VASP, with the learned potential PET-MAD-S choosing the steps, 2 runs (57 atoms): 484 to 577 s each on 32 vCPUs (AMD EPYC).", "single points of a molecule in VASP, in rev-vdW-DF2, optB88-vdW, BEEF-vdW (57 atoms): 556 s on 32 vCPUs (AMD EPYC).", "single points of a molecule in VASP, in r²SCAN+rVV10 (57 atoms): 564 s on 32 vCPUs (AMD EPYC).", "rev-vdW-DF2 relaxation of a molecule in VASP, with the learned potential PET-MAD-S choosing the steps (2 atoms): 160 s on 8 vCPUs (AMD EPYC).", "single points of a molecule in VASP, in rev-vdW-DF2, optB88-vdW, BEEF-vdW (2 atoms): 206 s on 8 vCPUs (AMD EPYC).", "single points of a molecule in VASP, in r²SCAN+rVV10 (2 atoms): 183 s on 8 vCPUs (AMD EPYC).", "search over packings with the learned potential PET-MAD-S and D3 (72 atoms): 298 s on 16 vCPUs (AMD EPYC).", "rev-vdW-DF2 relaxation in VASP, with the learned potential PET-MAD-S choosing the steps, 6 runs (72 to 152 atoms): 1,151 to 5,113 s each on 32 vCPUs (AMD EPYC, Intel Xeon).", "rev-vdW-DF2 relaxation in VASP, with the learned potential PET-MAD-S choosing the steps, 4 runs (16 to 40 atoms): 527 to 1,801 s each on 16 vCPUs (AMD EPYC).", "single points in VASP, in rev-vdW-DF2, optB88-vdW, BEEF-vdW, 2 runs (72 to 152 atoms): 1,500 to 2,866 s each on 32 vCPUs (AMD EPYC).", "single points in VASP, in r²SCAN+rVV10, 4 runs (16 to 152 atoms): 3,495 to 19,427 s each on 32 vCPUs (AMD EPYC).", "single points in VASP, in rev-vdW-DF2, with spin, 2 runs (72 to 152 atoms): 1,046 to 2,266 s each on 32 vCPUs (AMD EPYC).", "single points in VASP, in rev-vdW-DF2, optB88-vdW, BEEF-vdW, 2 runs (16 to 40 atoms): 3,105 to 5,274 s each on 16 vCPUs (AMD EPYC).", "search over packings with the learned potential PET-MAD-S and D3 (152 atoms): 692 s on 32 vCPUs (AMD EPYC)."]}